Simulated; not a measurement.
{"property": "nucleation of a metal on a surface: a small cluster", "metal": "Ir", "atoms": 3, "substrate": "Ru(0001), with a quarter layer of O in hcp hollows (2×2)", "series": ["Ir clusters on Ru(0001), with a quarter layer of O in hcp hollows (2×2), by the number of atoms", "Clusters of 3 atoms on Ru(0001), with a quarter layer of O in hcp hollows (2×2), by the metal", "Clusters of 3 Ir atoms, by the substrate"], "slab": "The slab was cut from the bulk crystal, with 4 atomic layers. The lowest 2 are held at the bulk's places. Its cell has 68 atoms.", "method": "Plane-wave PAW DFT, with a dipole correction, a 3×3 k-mesh and 0.15 eV of Gaussian smearing, from which the energies are extrapolated to none. r²SCAN+rVV10 (cutoff 570 eV) chose the structures. RPBE (510 eV) and PBEsol (510 eV) relaxed those again wherever they give a value, with no wider search. All are on r²SCAN+rVV10's lattice. In the DFT code each final energy had a search for lower electronic states with collinear spins, which doesn't try every magnetic order. There is no spin–orbit, zero-point or thermal term, and no vibrations were calculated. The free atom is in each method's lowest state, which needn't be the real atom's.", "search": "The learned potentials PET-MAD-S v1.6.0 and PET-OMat-S v1.0.0 (with D3) and a third one relaxed 594 random, grown and altered starts, some of them as deep as the lone adatom, and any that split or came within 4.3 Å of its periodic image was dropped. r²SCAN+rVV10 at 450 eV on a 2×2 k-mesh shifted off Γ began to relax 15 of their low structures, and went on with 2, of which 1 had the full settings. A potential also chose some of the relaxations' steps, but every structure here ends on DFT's own forces (at most 0.06 eV/Å, or 0.08 in the other relaxed methods). The lone adatom was relaxed from a structure that another search had found.", "definitions": "On the learned potentials most of this metal's clusters break bonds of this surface, so flat and heaped ones aren't compared. The energies are of the lowest structure that was met by relaxing clusters onto the surface, and include any reaction, so the binding against free atoms is only a lower bound. A positive binding is a gain.", "known_errors": "This method missed our own marks against measurements. In r²SCAN+rVV10, dimers' binding on metals had a median error of 47% (0.09 eV; always guessing the measured median gives 34%), too strong in 6 of 14, with the right sign in 10 of 11 changes over 0.1 eV. Lone atoms' binding, nearly all on metals, had a median error of 26% (0.53 eV; always guessing the measured median gives 15%), too strong in 21 of 26, with the right sign in 48 of 62 changes over 0.1 eV. Whether the flat cluster of six is the lower gave the observed wetting in 50 of 59 pairs, and wrongly said 'wets' in 9 and 'does not wet' in 0, while guessing that metals alone are wetted gets 50. No nitride, silica or passivated face was among these. A search of twice the effort from another seed, on 5 random pairs of this sort, ended over 0.1 eV lower for 3 of 10 structures and as much higher for 1 (by at most 0.6 eV, or 4% of that one's binding against free atoms).", "doubts": ["Some of these results are doubtful; see the notes after them."], "energies_eV": {"binding per atom, against lone adatoms": {"r²SCAN+rVV10": 0.59, "RPBE": 0.2, "PBEsol": 0.53}, "energy per atom over the bulk metal": {"r²SCAN+rVV10": 1.47, "RPBE": 1.16, "PBEsol": 1.42}, "binding per atom, against free atoms": {"r²SCAN+rVV10": 6.11, "RPBE": 5.37, "PBEsol": 6.95}}, "agreement_on_the_sign": {"binding per atom, against lone adatoms": "all 3 methods agree"}, "structures_in_r²SCAN+rVV10": {"surface_cell_ang": [[10.79, 0.0], [-5.39, 9.34]], "lowest": {"shape": "a line", "distances_between_neighbours_ang": [2.45, 2.5], "each_atom's_nearest_in_the_slab_ang": ["Ru 2.41, Ru 2.51, Ru 2.67", "O 1.94", "O 1.91"], "heights_over_the_clean_slab's_highest_atom_but_H_ang": [0.84, 0.81, 0.79], "slab_bonds_parted": {"O–Ru": 3}, "largest_move_of_a_slab_atom_but_H_ang": 2.6, "bader_charge_e": 0.18, "atoms'_Hirshfeld_moments_muB": [0.0, 0.0, 0.0], "moment_of_the_cell_muB": 0.0, "work_function_eV": 5.33, "binding_within_the_cluster_lifted_off_and_frozen_eV": 6.83, "binding_of_that_frozen_cluster_to_the_slab_eV": 11.5, "distance_to_its_periodic_image_ang": 5.8, "atoms_from_its_middle_ang": ["Ir 1.25 2.13 0.02", "Ir 0.00 0.02 0.00", "Ir -1.25 -2.15 -0.02"], "nearest_slab_atoms_ang": ["O -0.36 -1.26 1.42", "Ru 2.54 1.59 -1.94", "Ru -0.14 -3.06 -1.96", "Ru 1.26 -0.73 -1.97", "Ru -1.60 -0.68 -1.99", "Ru -0.23 1.71 -1.96", "Ru -2.92 -3.00 -1.86", "Ru 1.10 3.94 -1.92", "O 2.51 4.68 -0.71"]}}, "lone_adatom": {"binding_against_the_free_atom_eV": {"r²SCAN+rVV10": 5.52, "RPBE": 5.16, "PBEsol": 6.42}, "in_r²SCAN+rVV10": {"each_atom's_nearest_in_the_slab_ang": ["O 1.71"], "heights_over_the_clean_slab's_highest_atom_but_H_ang": [0.66], "slab_bonds_parted": {"O–Ru": 3}, "largest_move_of_a_slab_atom_but_H_ang": 2.37, "bader_charge_e": 0.31, "atoms'_Hirshfeld_moments_muB": [0.0], "moment_of_the_cell_muB": 1.8, "work_function_eV": 5.92}}, "free_atom's_unpaired_electrons": {"r²SCAN+rVV10": 3.0, "RPBE": 3.0, "PBEsol": 3.0}, "bulk_metal_cohesive_energy_eV": {"r²SCAN+rVV10": 7.58, "RPBE": 6.53, "PBEsol": 8.38}, "clean_slab_in_r²SCAN+rVV10": {"work_function_eV": 5.3}, "other_runs": "Those of the lone adatom, the clean slab and the other references are in this pair's record of two atoms, and each smaller cluster's in its own.", "notes_on_the_results": {"doubts": ["On the learned potentials, bonds of the slab parted under 72% of the clusters of four that were let down on it. Such structures are many, so a lower one may well have been missed, for the lone adatom too.", "The clean slab is magnetic in r²SCAN+rVV10, which may be an artefact, and the energies there include whatever of that magnetism the metal quenches."]}, "run_times": ["relaxations with a learned potential, and not DFT, 2 runs (71 atoms): 9 s each on one shared H100.", "search for a cluster's structures on the learned potential PET-MAD-S v1.6.0 (71 atoms): 779 s on 8 vCPUs (AMD EPYC).", "search for a cluster's structures on the learned potential PET-OMat-S v1.0.0 (71 atoms): 591 s on 8 vCPUs (AMD EPYC).", "r²SCAN+rVV10 points of a first look at a cluster, in the DFT code, 4 runs (71 atoms): 344 to 767 s each on 8 vCPUs (AMD EPYC, Intel Xeon).", "r²SCAN+rVV10 points of a first look at a cluster (first steps chosen on PET-MAD-S v1.6.0, corrected to them), in the DFT code, 3 runs (71 atoms): 339 to 925 s each on 8 vCPUs (AMD EPYC, Intel Xeon).", "r²SCAN+rVV10 points of a first look at a cluster (first steps chosen on PET-OMat-S v1.0.0, corrected to them), in the DFT code, 2 runs (71 atoms): 440 to 949 s each on 8 vCPUs (Intel Xeon).", "r²SCAN+rVV10 points that relax a cluster, with the search for lower states (first steps chosen on PET-OMat-S v1.0.0, corrected to them), in the DFT code (71 atoms): 1,126 s on 16 vCPUs (AMD EPYC).", "search for a cluster's structures at the lone adatom's depth, on the learned potential PET-MAD-S v1.6.0, 2 runs (71 atoms): 148 to 158 s each on 16 vCPUs (AMD EPYC).", "search for a cluster's structures at the lone adatom's depth, on the learned potential PET-OMat-S v1.0.0, 2 runs (71 atoms): 74 to 88 s each on 16 vCPUs (AMD EPYC).", "r²SCAN+rVV10 points of a first look at a cluster (first steps chosen on PET-MAD-S v1.6.0, corrected to them), in the DFT code, 3 runs (71 atoms): 28 to 35 s each on one H100.", "r²SCAN+rVV10 points of a first look at a cluster (first steps chosen on PET-OMat-S v1.0.0, corrected to them), in the DFT code, 3 runs (71 atoms): 23 to 27 s each on one H100.", "RPBE points that relax a cluster, with the search for lower states (first steps chosen on PET-OMat-S v1.0.0, corrected to them), in the DFT code (71 atoms): 316 s on 16 vCPUs (AMD EPYC).", "PBEsol points that relax a cluster, with the search for lower states (first steps chosen on PET-OMat-S v1.0.0, corrected to them), in the DFT code (71 atoms): 499 s on 16 vCPUs (AMD EPYC).", "r²SCAN+rVV10 single points of a cluster lifted off its slab, with the search for lower states, in the DFT code (3 atoms): 1,083 s on 8 vCPUs (Intel Xeon)."]}